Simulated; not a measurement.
{"material": "P4₂/mnm SnO₂(101) on I4₁/amd ZrSiO₄(110)", "family": "junctions of semiconductors and insulators", "design": {"substrate": "ZrSiO4", "film": "SnO2", "fit": 1}, "method": "One abrupt interface between two stoichiometric slabs in vacuum, at 0 K, with the film strained to the substrate. Indices are on the axes of each space group's standard setting. Each crystal was relaxed beforehand in r²SCAN+rVV10 in VASP. The learned potential PET-MAD ranked its faces and endings, and with D3 chose the arrangement, and but for magnetic metals and some other magnets set the film's thinning and inner displacements and each slab's far face, which DFT holds as they are. r²SCAN+rVV10 in our DFT code (PAW, 480 eV, dipole correction) relaxed up to 6 Å on each side of the interface, and the same atoms of each slab alone, for up to three pairs of endings. The values are those of the pair with the highest work of separation less the cost of its two cuts, which is the potential's less what the bare slabs gain in DFT. Band edges are those of the unstrained bulk crystals in HSE06, plus any spin–orbit shift from r²SCAN in VASP, lined up by the atoms' potentials in each slab's middle, and followed to the interface along any field there.", "check_against_measurements": {"summary": "The valence offsets were compared with published measurements on 103 pairs, whatever face was measured, and the conduction offsets on 40, many of them derived from measured gaps. They were 0.91 and 0.93 eV off (root mean square). Half of the valence offsets were within 0.38 eV, but 19 missed by over 1 eV, and the worst by 3.9 eV. Sorted afterwards, those with a face that is said to be made neutral by a partly filled plane, or with a warning of a field, did no better than predicting no change, and those with a gap of over 6 eV were about 1.2 eV off. The work and the dipole are unchecked. About a fifth of the library was added after this comparison: most of its magnets, ordered alloys and semimetals, every crystal of over 24 atoms, and those with Pr, Nd or a noble gas.", "properties": {"valence offset": {"bar": "missed, with a mean error in a change of 0.92 eV, against a bar of 0.35 and 1.76 for predicting no change", "least_change_taken_as_resolved": "0.95 eV"}, "conduction offset": {"bar": "missed, with a mean error in a change of 0.70 eV, against a bar of 0.35 and 1.42 for predicting no change", "least_change_taken_as_resolved": "0.95 eV"}}}, "warnings": ["Nothing tests how far the two crystals would react in time, or whether this interface could be grown. Other faces, endings or oxygen contents can give very different values."], "caution": "Some of these results are doubtful; see the notes after them.", "substrate": {"formula": "ZrSiO4", "space_group": "I4_1/amd", "lattice_lengths_A": [6.605, 6.605, 5.99], "face": "(110)", "cells_in_the_ending": 1, "outer_planes_before_relaxing": "O₂, ZrSi at 0.9 Å, O₂ at 1.7 Å, O₂ at 2.3 Å", "on_the_relaxed_bare_face": "each element's outermost atom lies at a depth of 0.0 Å for O, 0.8 Å for Si and 1.0 Å for Zr", "hse06_gap_eV": 6.49, "r2scan_rvv10_gap_without_spin_orbit_coupling_eV": 5.27, "spin_orbit_coupling_included": true, "bare_ionisation_energy_eV": 9.27, "bare_electron_affinity_eV": 2.78}, "film": {"formula": "SnO2", "space_group": "P4_2/mnm", "lattice_lengths_A": [4.752, 4.752, 3.205], "face": "(101)", "cells_in_the_ending": 1, "outer_planes_before_relaxing": "O₂, Sn₂ at 0.8 Å, O₂ at 1.6 Å, O₂ at 2.7 Å", "on_the_relaxed_bare_face": "each element's outermost atom lies at a depth of 0.0 Å for O and 0.9 Å for Sn", "note": "The lattice lengths are the unstrained crystal's, and the bare levels the strained film's.", "hse06_gap_eV": 2.85, "r2scan_rvv10_gap_without_spin_orbit_coupling_eV": 1.75, "spin_orbit_coupling_included": true, "bare_ionisation_energy_eV": 8.63, "bare_electron_affinity_eV": 5.77}, "fit": "2 cells of SnO₂(101) on 2 of ZrSiO₄(110), with [10-1] along [001], in 56.0 Å² and 180 atoms; the film is strained by +4.5% and −1.7% in the plane and −0.9% along its normal", "values": {"valence_offset_eV": 0.06, "conduction_offset_eV": -3.58, "work_of_separation_J_per_m2": 2.14, "shortest_distance_across_A": 1.63, "interface_dipole_eV": -0.58, "alignment": "between types I and II, as the two valence edges are nearly level"}, "standard_errors": {}, "definitions": {"valence_offset_eV": "The film's valence edge less the substrate's.", "conduction_offset_eV": "The film's conduction edge less the substrate's.", "work_of_separation_J_per_m2": "The energy to part the interface into two relaxed slabs, with the film still strained.", "shortest_distance_across_A": "The shortest distance between an atom of the substrate and one of the film.", "interface_dipole_eV": "How far joining raises the film's levels against the substrate's, from where a common vacuum level puts them."}, "search": ["the learned potential PET-MAD, with D3's dispersion, relaxed 32 placings, and has a work of separation of 2.13 J/m² for this one", "ZrSiO₄ ends, before relaxing and in one cell of its face, in O₂, ZrSi at 0.9 Å, O₂ at 1.7 Å, O₂ at 2.3 Å", "SnO₂ ends, before relaxing and in one cell of its face, in O₂, Sn₂ at 0.8 Å, O₂ at 1.6 Å, O₂ at 2.7 Å"], "other_endings": [], "bonding": "shortest distance across 1.63 Å (O–Si, the film's atom first); contacts within 1.17 times their covalent radii and 0.7 Å of both atoms' shortest: O–Si 3.6 per nm² at 1.63–1.73 Å, Sn–O 7.1 per nm² at 1.93–2.07 Å, O–Zr 3.6 per nm² at 2.16–2.17 Å", "structure": {"cell_A": [[3.233, 5.042, 0.0], [-7.864, 5.042, 0.0], [0.0, 0.0, 50.4]], "symbols": "O O Zr Si O O O O Zr Si O O O O Zr Si O O O O Zr Si O O O O Zr Si O O O O Zr Si O O O O Zr Si O O O O Zr Si O O O O Zr Si O O O O Zr Si O O O O Zr Si O O O O Zr Si O O O O Zr Si O O O O Zr Si O O O O Zr Si O O O O Zr Si O O O O Sn Sn O O O O Sn Sn O O O O Sn Sn O O O O Sn Sn O O O O Sn Sn O O O O Sn Sn O O O O Sn Sn O O O O Sn Sn O O O O Sn Sn O O O O Sn Sn O O O O Sn Sn O O O O Sn Sn O O O O Sn Sn O O O O Sn Sn O O", "substrate_atoms": 96, "positions_from_the_learned_potential_A": [[-3.67, 6.14, 6.97], [-0.95, 3.94, 6.95], [0.46, 5.04, 8.0], [-1.16, 2.52, 7.75], [-4.83, 7.28, 8.7], [0.18, 2.82, 8.71], [-6.54, 5.46, 9.4], [1.9, 4.63, 9.41], [1.62, 2.52, 10.22], [-2.32, 5.04, 10.25], [-0.14, 1.36, 11.11], [-4.49, 8.72, 11.11], [0.6, 3.68, 11.71], [-5.23, 6.41, 11.71], [-1.16, 2.52, 12.57], [0.46, 5.04, 12.57], [-0.85, 4.6, 13.43], [-3.79, 5.48, 13.43], [-4.94, 8.0, 14.05], [0.31, 2.08, 14.05], [-2.32, 5.04, 14.91], [1.62, 2.52, 14.91], [1.47, 3.89, 15.77], [-6.1, 6.2, 15.77], [-3.33, 6.2, 16.38], [-1.3, 3.89, 16.38], [-5.09, 5.04, 17.24], [-1.16, 2.52, 17.24], [-4.78, 7.12, 18.11], [0.15, 2.96, 18.11], [-6.56, 5.48, 18.72], [1.93, 4.6, 18.72], [1.62, 2.52, 19.58], [-2.32, 5.04, 19.58], [-0.15, 1.36, 20.45], [-4.46, 8.71, 20.43], [0.62, 3.64, 21.03], [-5.19, 6.4, 21.02], [-1.23, 2.5, 21.92], [0.48, 5.02, 21.84], [-0.85, 4.59, 22.65], [-3.84, 5.58, 22.86], [-5.16, 8.09, 23.24], [0.19, 2.1, 23.42], [-4.63, 10.02, 24.23], [1.51, 2.59, 24.23], [-3.82, 8.7, 25.36], [-6.03, 6.24, 25.05], [-1.35, 1.09, 6.97], [-3.26, 8.98, 6.95], [-5.09, 5.04, 8.0], [-3.47, 7.56, 7.75], [-2.51, 2.24, 8.7], [-2.13, 7.86, 8.71], [-0.99, 5.46, 9.4], [-3.65, 4.63, 9.41], [-3.93, 2.52, 10.22], [3.23, 5.04, 10.25], [-2.45, 6.4, 11.11], [-2.18, 3.68, 11.11], [-4.95, 3.68, 11.71], [0.32, 6.41, 11.71], [-3.47, 7.56, 12.57], [-5.09, 5.04, 12.57], [-6.39, 4.6, 13.43], [1.76, 5.48, 13.43], [-2.63, 2.96, 14.05], [-2.0, 7.12, 14.05], [-4.63, 10.08, 14.91], [-0.7, 7.56, 14.91], [-4.08, 3.89, 15.77], [-0.55, 6.2, 15.77], [-1.01, 1.15, 16.38], [-3.62, 8.93, 16.38], [0.46, 5.04, 17.24], [-3.47, 7.56, 17.24], [-2.46, 2.08, 18.11], [-2.17, 8.0, 18.11], [-1.01, 5.48, 18.72], [-3.62, 4.6, 18.72], [-0.7, 7.56, 19.58], [-4.63, 10.08, 19.58], [-2.45, 6.39, 20.48], [-2.17, 3.66, 20.4], [-4.92, 3.67, 21.08], [0.34, 6.37, 20.96], [-3.46, 7.6, 21.98], [-5.07, 5.06, 21.91], [-6.4, 4.61, 22.74], [1.69, 5.51, 22.79], [-2.92, 3.09, 23.13], [-1.93, 7.13, 23.61], [-2.22, 5.08, 24.07], [-3.7, 2.47, 24.48], [-2.11, 3.34, 25.23], [-0.24, 5.96, 25.02], [-1.47, 4.09, 43.45], [0.56, 6.34, 43.45], [0.28, 4.57, 42.58], [-2.96, 3.09, 42.58], [-1.64, 7.24, 41.88], [-3.67, 4.98, 41.88], [-2.48, 2.52, 40.7], [-0.45, 4.77, 40.7], [-0.56, 2.81, 39.99], [-0.98, 6.64, 39.99], [-2.63, 5.68, 39.19], [-4.68, 3.43, 39.19], [-0.26, 6.06, 38.14], [-1.39, 3.23, 38.14], [-1.59, 1.29, 37.36], [-1.94, 5.07, 37.36], [-3.62, 4.09, 36.58], [-2.48, 6.91, 36.58], [-1.27, 4.48, 35.51], [-2.4, 1.66, 35.51], [0.64, 4.76, 34.73], [-2.95, 3.5, 34.73], [-1.39, 7.55, 33.95], [-3.49, 5.33, 33.95], [-2.28, 2.91, 32.88], [-0.18, 5.12, 32.88], [-0.37, 3.18, 32.1], [-0.72, 6.96, 32.1], [-2.4, 5.97, 31.31], [-4.5, 3.76, 31.31], [-0.01, 6.33, 30.29], [-1.22, 3.54, 30.26], [-1.38, 1.61, 29.46], [-1.66, 5.42, 29.47], [-3.42, 4.57, 28.74], [-2.17, 7.25, 28.61], [-0.94, 4.72, 27.64], [-2.42, 2.04, 27.76], [0.81, 5.3, 26.69], [-2.78, 3.9, 26.98], [-4.44, 3.18, 25.88], [-3.01, 5.74, 25.97], [-5.4, 6.61, 43.45], [-3.37, 8.86, 43.45], [-3.65, 7.09, 42.58], [-6.89, 5.61, 42.58], [2.29, 4.72, 41.88], [0.26, 2.46, 41.88], [-6.41, 5.04, 40.7], [-4.38, 7.29, 40.7], [-4.49, 5.33, 39.99], [-4.91, 9.16, 39.99], [1.3, 3.16, 39.19], [-0.75, 0.91, 39.19], [-4.19, 8.58, 38.14], [-5.32, 5.75, 38.14], [-5.52, 3.81, 37.36], [-5.87, 7.59, 37.36], [0.32, 1.56, 36.58], [1.45, 4.39, 36.58], [-5.2, 7.01, 35.51], [-6.33, 4.18, 35.51], [-3.29, 7.28, 34.73], [-6.88, 6.02, 34.73], [2.54, 5.03, 33.95], [0.44, 2.81, 33.95], [-6.21, 5.43, 32.88], [-4.11, 7.64, 32.88], [-4.31, 5.7, 32.1], [-4.66, 9.48, 32.1], [1.53, 3.45, 31.31], [-0.57, 1.24, 31.31], [-3.97, 8.87, 30.26], [-5.19, 6.08, 30.27], [-5.31, 4.12, 29.51], [-5.65, 7.96, 29.44], [0.49, 2.03, 28.63], [1.76, 4.76, 28.54], [-4.97, 7.26, 27.62], [-6.13, 4.46, 27.72], [-3.06, 7.61, 26.75], [-6.63, 6.21, 26.96], [-0.57, 0.92, 26.05], [1.31, 3.82, 25.28]], "relaxed_positions_A": [[-3.67, 6.14, 6.97], [-0.95, 3.94, 6.95], [0.46, 5.04, 8.0], [-1.16, 2.52, 7.75], [-4.83, 7.28, 8.7], [0.18, 2.82, 8.71], [-6.54, 5.46, 9.4], [1.9, 4.63, 9.41], [1.62, 2.52, 10.22], [-2.32, 5.04, 10.25], [-0.14, 1.36, 11.11], [-4.49, 8.72, 11.11], [0.6, 3.68, 11.71], [-5.23, 6.41, 11.71], [-1.16, 2.52, 12.57], [0.46, 5.04, 12.57], [-0.85, 4.6, 13.43], [-3.79, 5.48, 13.43], [-4.94, 8.0, 14.05], [0.31, 2.08, 14.05], [-2.32, 5.04, 14.91], [1.62, 2.52, 14.91], [1.47, 3.89, 15.77], [-6.1, 6.2, 15.77], [-3.33, 6.2, 16.38], [-1.3, 3.89, 16.38], [-5.09, 5.04, 17.24], [-1.16, 2.52, 17.24], [-4.78, 7.12, 18.11], [0.15, 2.96, 18.11], [-6.56, 5.48, 18.72], [1.93, 4.6, 18.72], [1.62, 2.52, 19.58], [-2.32, 5.04, 19.58], [-0.15, 1.35, 20.46], [-4.46, 8.71, 20.44], [0.63, 3.64, 21.04], [-5.19, 6.4, 21.03], [-1.23, 2.51, 21.91], [0.48, 5.02, 21.85], [-0.85, 4.58, 22.66], [-3.84, 5.59, 22.86], [-5.17, 8.1, 23.25], [0.2, 2.11, 23.43], [-4.62, 10.02, 24.21], [1.51, 2.59, 24.25], [-3.84, 8.7, 25.37], [-6.02, 6.24, 25.05], [-1.35, 1.09, 6.97], [-3.26, 8.98, 6.95], [-5.09, 5.04, 8.0], [-3.47, 7.56, 7.75], [-2.51, 2.24, 8.7], [-2.13, 7.86, 8.71], [-0.99, 5.46, 9.4], [-3.65, 4.63, 9.41], [-3.93, 2.52, 10.22], [3.23, 5.04, 10.25], [-2.45, 6.4, 11.11], [-2.18, 3.68, 11.11], [-4.95, 3.68, 11.71], [0.32, 6.41, 11.71], [-3.47, 7.56, 12.57], [-5.09, 5.04, 12.57], [-6.39, 4.6, 13.43], [1.76, 5.48, 13.43], [-2.63, 2.96, 14.05], [-2.0, 7.12, 14.05], [-4.63, 10.08, 14.91], [-0.7, 7.56, 14.91], [-4.08, 3.89, 15.77], [-0.55, 6.2, 15.77], [-1.01, 1.15, 16.38], [-3.62, 8.93, 16.38], [0.46, 5.04, 17.24], [-3.47, 7.56, 17.24], [-2.46, 2.08, 18.11], [-2.17, 8.0, 18.11], [-1.01, 5.48, 18.72], [-3.62, 4.6, 18.72], [-0.7, 7.56, 19.58], [-4.63, 10.08, 19.58], [-2.45, 6.39, 20.49], [-2.16, 3.66, 20.41], [-4.92, 3.67, 21.09], [0.34, 6.37, 20.97], [-3.46, 7.6, 21.96], [-5.07, 5.06, 21.91], [-6.39, 4.62, 22.75], [1.68, 5.52, 22.81], [-2.93, 3.1, 23.14], [-1.94, 7.13, 23.63], [-2.23, 5.08, 24.07], [-3.71, 2.47, 24.49], [-2.1, 3.33, 25.24], [-0.24, 5.95, 25.03], [-1.48, 4.09, 43.45], [0.55, 6.34, 43.45], [0.27, 4.57, 42.58], [-2.97, 3.09, 42.58], [-1.64, 7.24, 41.88], [-3.68, 4.98, 41.88], [-2.49, 2.51, 40.7], [-0.46, 4.77, 40.7], [-0.57, 2.81, 39.99], [-0.98, 6.64, 39.99], [-2.64, 5.68, 39.19], [-4.69, 3.43, 39.19], [-0.26, 6.06, 38.14], [-1.39, 3.23, 38.14], [-1.59, 1.29, 37.36], [-1.94, 5.07, 37.36], [-3.62, 4.08, 36.58], [-2.49, 6.91, 36.58], [-1.27, 4.48, 35.51], [-2.41, 1.65, 35.51], [0.63, 4.75, 34.73], [-2.95, 3.49, 34.73], [-1.4, 7.55, 33.95], [-3.5, 5.33, 33.94], [-2.28, 2.91, 32.87], [-0.18, 5.12, 32.88], [-0.38, 3.18, 32.1], [-0.73, 6.96, 32.1], [-2.41, 5.97, 31.31], [-4.51, 3.76, 31.31], [-0.01, 6.33, 30.3], [-1.22, 3.55, 30.26], [-1.38, 1.61, 29.46], [-1.66, 5.42, 29.46], [-3.42, 4.57, 28.75], [-2.16, 7.26, 28.62], [-0.94, 4.72, 27.65], [-2.42, 2.04, 27.76], [0.81, 5.3, 26.69], [-2.78, 3.91, 26.98], [-4.44, 3.17, 25.89], [-3.01, 5.74, 25.98], [-5.41, 6.61, 43.45], [-3.38, 8.86, 43.45], [-3.66, 7.09, 42.58], [-6.9, 5.61, 42.58], [2.29, 4.72, 41.88], [0.25, 2.46, 41.88], [-6.42, 5.04, 40.7], [-4.39, 7.29, 40.7], [-4.5, 5.33, 39.99], [-4.92, 9.16, 39.99], [1.29, 3.16, 39.19], [-0.75, 0.91, 39.19], [-4.19, 8.58, 38.14], [-5.33, 5.75, 38.14], [-5.52, 3.81, 37.36], [-5.87, 7.59, 37.36], [0.31, 1.56, 36.58], [1.45, 4.39, 36.58], [-5.2, 7.0, 35.51], [-6.34, 4.18, 35.51], [-3.3, 7.27, 34.73], [-6.88, 6.01, 34.73], [2.53, 5.03, 33.95], [0.43, 2.81, 33.94], [-6.22, 5.43, 32.87], [-4.12, 7.64, 32.88], [-4.31, 5.7, 32.1], [-4.66, 9.48, 32.1], [1.52, 3.45, 31.31], [-0.58, 1.23, 31.31], [-3.98, 8.87, 30.26], [-5.19, 6.09, 30.28], [-5.31, 4.13, 29.51], [-5.66, 7.96, 29.44], [0.48, 2.03, 28.64], [1.76, 4.76, 28.55], [-4.97, 7.26, 27.63], [-6.13, 4.48, 27.72], [-3.06, 7.61, 26.75], [-6.64, 6.22, 26.96], [-0.57, 0.92, 26.05], [1.28, 3.78, 25.33]], "largest_force_eV_per_A": 0.068}, "notes_on_the_results": {"warnings": ["The joined cell has rearranged, moving an atom of O in ZrSiO₄ by 2.6 Å, and another search could end elsewhere.", "The crystals have begun to react or mix, and the values include that. These atoms have lost at least half of their shortest bonds to their own crystal, and are bonded to the other: 1 O of ZrSiO₄ (from Si to Sn) and 1 O of SnO₂ (from Sn to Si)."]}, "run_times": ["structure search with the learned potential PET-MAD and D3 (180 atoms): 575 s on 16 vCPUs (Intel Xeon).", "r²SCAN+rVV10 potentials and edges of a bulk crystal in our DFT code, 2 runs (6 to 12 atoms): 5 to 6 s each on 16 vCPUs (AMD EPYC, Intel Xeon).", "HSE06 band edges of a bulk crystal in our DFT code, 2 runs (6 to 12 atoms): 5 to 9 s each on 16 vCPUs (AMD EPYC).", "r²SCAN+rVV10 relaxation of a slab in our DFT code, 3 runs (84 to 180 atoms): 92 to 538 s each on 16 vCPUs (AMD EPYC).", "r²SCAN+rVV10 single point of a slab in our DFT code, 3 runs (84 to 180 atoms): 27 to 108 s each on 16 vCPUs (AMD EPYC)."]}